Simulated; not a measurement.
{"film": "amorphous In–Ga–Zn oxide (In:Ga:Zn = 4:1:1)", "defect": "one H in an oxygen vacancy", "series": "Single H atoms in oxygen vacancies in amorphous In–Ga–Zn oxide (In:Ga:Zn = 4:1:1), from site to site", "method": "Plane-wave PAW DFT in our DFT code, at the one k-point (¼, ¼, ¼) and at the film's own fixed lattice. r²SCAN found the structures, with the middle of a smooth cutoff at 330 eV in the searches and then at 540 eV. HSE06, DD-PBE0 and HISS are single points at those structures, at 510 eV. DD-PBE0 has 1/ε∞ = 0.257 of exact exchange, by the film's calculated ε∞, and HISS is a double range-separated hybrid. An even number of electrons was relaxed without spin, and then tested for a lower magnetic state in r²SCAN, but in the hybrids only at saddles with a narrow gap. \"HSE06, relaxed\" is no single point, but has each structure converged again in HSE06. At each charge DFT relaxed starting structures about the site, and for a full shell that stayed there a learned potential proposed more. The lowest form at the site was taken, which needn't be the lowest in the cell. Where hops were searched, it then settled, step by step, into any lower minimum that it reaches with its electrons kept, either over less than 0.2 eV or, if that minimum is no hop away, by a way no higher than its lowest hop. Values are for the settled form unless they say otherwise. Only forms with the H on metal were searched, and a hydroxyl beside trapped electrons may lie lower. Further electrons count as the defect's if a metal within 4.2 Å of the H has a good share of them, so their trap may be a new bond beside it. Some starts at −1 moved metals or an O by 1 to 3 Å to make room for one, and how fast such a form arises is unknown. The learned potential followed up only the first round of those starts, and only where that gave a new or lower form. A hop moves an O or H by over 1.5 Å to another site, or changes what an H is bonded to. It keeps any trapped electrons at every minimum and saddle on its way, and in r²SCAN has a barrier back of at least 0.15 eV. Its barrier is r²SCAN's highest saddle over the start, with no zero-point energy or correction for images. Where it has several, those within 0.1 eV of that one were tested too, and some lower ones, as where its prefactor is large. Its rate adds the waiting time over any of them that lengthens the wait by a quarter or more in some method. An untested one may still be the slowest. A rate is along that one way, and counts no time in any minimum but the start. A hop's end may fall further. A single hop may be undone, so these aren't the activation energies of diffusion. Climbing-image nudged elastic bands (NEBs) ran towards the likeliest neighbouring minima. A saddle was sought at each hump, and any that converged was relaxed down both sides, until saddles, or NEBs with no hump, joined the two ends, or a few rounds had run. The lowest hops found are given, with each sort of end in turn. Rates are from harmonic transition-state theory with quantum modes and no thermal expansion, times Skodje and Truhlar's tunnelling factor for a parabolic barrier. A prefactor is one saddle's rate divided by exp(−barrier/kT), so it includes the zero-point energy, which the barrier leaves out. Every method's rate has r²SCAN's prefactor, in which any other mode within 15 cm⁻¹ of zero counts as 15. The modes are the whole cell's, at the lower cutoff. Structures and charges are r²SCAN's. In, Ga and Zn count as bonded to O within 2.65, 2.35 and 2.5 Å, and to H within 2.45, 2.2 and 2.25. A bond to O is broken or made if it passes that by 0.15 Å on both sides. Coordinates are in Å from the O, the vacant site, the H or the middle of two H.", "film's_making": "The film is modelled by 7 cubic, periodic and stoichiometric cells of 174 atoms, with no surface and no hydrogen of their own. A learned potential cooled each from a melt, at 10 K/ps from 1,900 to 700 K, at no pressure. 1 more of this film's cells was dropped for beginning to crystallise. r²SCAN relaxed the cells to zero pressure, though a cube keeps a shear stress of about 1 GPa, and aged them: it put a vacancy (neutral, and +2) or a proton at each O, or a hydride beside each metal atom, relaxed, undid that and relaxed again, and kept any form that was over 0.04 eV lower with no O–O or metal–metal bond. A wider search can still find lower ones. A sputtered or ALD film isn't made so, and its structure may differ.", "known_errors": "At 34 sites r²SCAN's search was repeated with twice the effort and another seed. Of their 50 lowest barriers, 37 stayed within 0.05 eV. The rest moved by a median of 24%, and three several-fold, mostly as the defect began in another form. At the full cutoff and with opposite finite differences, 12 hops' r²SCAN prefactors moved by 0.08 of a decade (root mean square; 20%), but the harmonic approximation itself wasn't tested. Converged again in cells eight times as large, in r²SCAN at the lower cutoff, 61 barriers moved by 0.10 eV (root mean square; 12% of their mean), and most where the defect rearranges the film widely. Nine more had saddles whose filled level lay over r²SCAN's conduction edge or within 0.3 eV of it, and at least four of those ionised. Even with their electrons kept at the defect, the nine fell by 25% on average (17% in HSE06 at those structures), and two by over 75%. At the same structures, 31 r²SCAN barriers differed in VASP by 0.05 eV (root mean square; 6%). Against the RPA at the same structures, 36 barriers of defects with H were on average 12% lower in r²SCAN, and 7 to 8% in HSE06 and DD-PBE0, while HISS's scattered by 12%. For 24 of bare vacancies, the root mean square difference was 5% in HSE06 and DD-PBE0, 10% in r²SCAN and 14% in HISS.", "lab_check": "We found no measured barrier or rate that is known to be this defect's, so these values are unchecked. Models of films' anneals and transistors' drift that were built on like calculations have missed their tests against measurements.", "cell": {"atoms": "In48 Ga12 Zn12 O102", "side_Å": 13.16, "film's_density_g/cm³": 6.37}, "site": "cell 1, site 98 (In4), an O that was chosen at random, apart from its cell's others", "charges": [{"charge": "+1", "start": {"vacant_O_site_in_the_perfect_film": {"its_metals_(and_how_many_O_each_has)": "In at 2.12 Å (5 O), In at 2.15 Å (5 O), In at 2.17 Å (5 O), In at 2.20 Å (5 O)", "Bader_charge_e": -1.29, "electron's_potential_energy_over_the_mean_at_O_eV": -0.23}, "hydrogen_is": "H on metal", "hydrogen": [{"nearest_O_Å": 2.659, "its_metals": "In at 1.80 Å (4 O), In at 2.03 Å (4 O)", "Bader_charge_e": -0.42}]}, "search": "61 relaxations at neighbouring places, 22 NEBs and 28 saddles", "ionising": "It can give electrons to the conduction band, as it becomes a hydroxyl. In r²SCAN the lowest such way found has its top 0.78 eV over the start. That is only an upper bound, and has no rate, since the band lies well over its true edge at this k-point. That way is lower than any hop that was found at this charge, so in r²SCAN it would probably ionise first.", "hops": [{"hop": "from H on metal to a hydroxyl", "saddles_on_the_way": 1, "H_moves_Å": [1.39], "film's_change": {"furthest_move": "O by 0.43 Å", "bonds_broken": "1 In–O"}, "saddle": {"its_unstable_mode_moves_most": "H", "hydrogen": [{"nearest_O_Å": 1.492, "its_metals": "In at 1.99 Å (4 O), In at 2.42 Å (4 O)", "Bader_charge_e": -0.05}], "atoms_within_3.5_Å_of_the_moving_H_xyz": "H 0.00 0.00 0.00; O -0.13 0.92 1.16; In 0.96 -1.65 -0.54; In -1.53 -0.32 -1.84; O 1.07 -1.63 1.73; In -0.81 -0.57 2.42; O -2.38 1.08 -0.54; In 1.87 1.95 1.05; In -1.35 2.64 0.56; O -0.22 0.97 -2.94; O 0.64 3.04 -0.31; O -0.27 -1.82 -2.80; O 3.26 0.44 1.09", "imaginary_wavenumber_cm⁻¹": 1178}, "end": {"hydrogen_is": "a hydroxyl", "hydrogen": [{"nearest_O_Å": 0.982, "next_O_Å": 2.4, "between_those_O_Å": 2.81, "nearest_O's_metals": "In at 2.12 Å (5 O), In at 2.28 Å (6 O), In at 2.37 Å (5 O)", "Bader_charge_e": 0.53}], "trapped_electrons": {"of_the_highest_filled_level": "In with 3 O has 19% (and gains 0.68 e), In with 4 O has 10% (and gains 0.36 e)", "closest_of_those_metals": "In–In at 2.93 Å, against 3.45 in the perfect film"}}, "end_over_the_start_eV": {"r²SCAN": -0.04, "HSE06": -0.05, "DD-PBE0": -0.02, "HISS": 0.23, "HSE06, relaxed": -0.06}, "barrier_eV": {"r²SCAN": 0.81, "HSE06": 0.87, "DD-PBE0": 0.89, "HISS": 1.13, "HSE06, relaxed": 0.87}, "barrier's_range_across_methods": {"eV": 0.32, "percent_of_their_mean": 35}, "zero-point_change_eV": -0.09, "rates": {"100 °C": {"prefactor_THz": 340.0, "log10_of_the_rate_per_second": {"r²SCAN": 3.6, "HSE06": 2.7, "DD-PBE0": 2.5, "HISS": -0.7, "HSE06, relaxed": 2.8}, "range_in_decades": 4.3, "H's_rate_over_D's": 3.4}, "250 °C": {"prefactor_THz": 110.0, "log10_of_the_rate_per_second": {"r²SCAN": 6.2, "HSE06": 5.6, "DD-PBE0": 5.4, "HISS": 3.2, "HSE06, relaxed": 5.7}, "range_in_decades": 3.1, "H's_rate_over_D's": 2.1}, "400 °C": {"prefactor_THz": 74.0, "log10_of_the_rate_per_second": {"r²SCAN": 7.8, "HSE06": 7.3, "DD-PBE0": 7.2, "HISS": 5.4, "HSE06, relaxed": 7.3}, "range_in_decades": 2.4, "H's_rate_over_D's": 1.8}}}, {"hop": "from H on metal to a hydroxyl", "saddles_on_the_way": 1, "H_moves_Å": [1.98], "film's_change": {"furthest_move": "O by 0.66 Å", "move_over_0.5_Å": "1 O", "bonds_broken": "2 Zn–O", "bonds_made": "1 Ga–O and 1 Zn–O"}, "saddle": {"its_unstable_mode_moves_most": "H", "hydrogen": [{"nearest_O_Å": 1.519, "its_metals": "In at 2.00 Å (3 O)", "Bader_charge_e": 0.01}], "atoms_within_3.5_Å_of_the_moving_H_xyz": "H 0.00 0.00 0.00; O 0.05 1.52 0.09; In 0.45 -1.95 0.09; In 1.37 1.43 1.74; O -0.71 0.72 2.47; O -0.67 0.34 -2.57; In -2.17 -0.78 -1.44; In 0.72 1.87 -1.94; O -2.80 0.38 0.16; In -1.87 1.97 1.23; O 0.53 -2.03 2.36; O 2.55 0.93 -1.67; O 2.78 -0.06 1.67; O -0.90 -2.32 -2.20; O 2.37 -2.37 -0.69", "imaginary_wavenumber_cm⁻¹": 1171}, "end": {"hydrogen_is": "a hydroxyl", "hydrogen": [{"nearest_O_Å": 0.972, "next_O_Å": 2.35, "between_those_O_Å": 2.64, "nearest_O's_metals": "In at 2.16 Å (5 O), In at 2.23 Å (6 O)", "Bader_charge_e": 0.55}], "trapped_electrons": {"of_the_highest_filled_level": "In with 3 O has 20% (and gains 0.65 e), In with 4 O has 11% (and gains 0.40 e)", "closest_of_those_metals": "In–In at 2.89 Å, against 3.45 in the perfect film"}}, "end_over_the_start_eV": {"r²SCAN": -0.15, "HSE06": -0.12, "DD-PBE0": -0.09, "HISS": 0.18, "HSE06, relaxed": -0.11}, "barrier_eV": {"r²SCAN": 1.15, "HSE06": 1.32, "DD-PBE0": 1.34, "HISS": 1.64, "HSE06, relaxed": 1.35}, "barrier's_range_across_methods": {"eV": 0.48, "percent_of_their_mean": 36}, "zero-point_change_eV": -0.12, "rates": {"100 °C": {"prefactor_THz": 2600.0, "log10_of_the_rate_per_second": {"r²SCAN": -0.2, "HSE06": -2.4, "DD-PBE0": -2.7, "HISS": -6.7, "HSE06, relaxed": -2.8}, "range_in_decades": 6.5, "H's_rate_over_D's": 3.5}, "250 °C": {"prefactor_THz": 800.0, "log10_of_the_rate_per_second": {"r²SCAN": 3.8, "HSE06": 2.2, "DD-PBE0": 2.0, "HISS": -0.9, "HSE06, relaxed": 1.9}, "range_in_decades": 4.6, "H's_rate_over_D's": 2.1}, "400 °C": {"prefactor_THz": 500.0, "log10_of_the_rate_per_second": {"r²SCAN": 6.1, "HSE06": 4.8, "DD-PBE0": 4.7, "HISS": 2.4, "HSE06, relaxed": 4.6}, "range_in_decades": 3.6, "H's_rate_over_D's": 1.8}}}, {"hop": "H moves among the metals", "saddles_on_the_way": 2, "H_moves_Å": [3.36], "film's_change": {"furthest_move": "O by 1.11 Å", "move_over_0.5_Å": "6 O, 1 In and 1 Ga", "bonds_broken": "3 In–O", "bonds_made": "4 In–O and 2 Zn–O"}, "saddle": {"its_unstable_mode_moves_most": "H", "hydrogen": [{"nearest_O_Å": 2.454, "its_metals": "Zn at 1.82 Å (4 O), In at 2.14 Å (6 O)", "Bader_charge_e": -0.49}], "atoms_within_3.5_Å_of_the_moving_H_xyz": "H 0.00 0.00 0.00; Zn 1.74 -0.55 -0.01; In -0.04 2.14 0.06; O 1.96 1.45 0.27; Ga -1.00 -1.52 -1.75; O -2.24 1.15 0.32; O 0.83 -1.98 -1.48; O -1.61 -2.19 0.06; O 1.61 -2.20 1.21; In -0.30 -2.37 1.87; O 0.49 2.23 -2.08; In -3.13 -0.71 0.50; O -0.43 2.61 2.12; O -2.85 -0.78 -1.78", "imaginary_wavenumber_cm⁻¹": 130}, "end": {"hydrogen_is": "H on metal", "hydrogen": [{"nearest_O_Å": 2.47, "its_metals": "Ga at 1.66 Å (5 O), In at 2.17 Å (6 O)", "Bader_charge_e": -0.47}]}, "end_over_the_start_eV": {"r²SCAN": 0.86, "HSE06": 0.87, "DD-PBE0": 0.88, "HISS": 0.9, "HSE06, relaxed": 0.88}, "barrier_eV": {"r²SCAN": 1.28, "HSE06": 1.33, "DD-PBE0": 1.33, "HISS": 1.39, "HSE06, relaxed": 1.33}, "barrier's_range_across_methods": {"eV": 0.11, "percent_of_their_mean": 8}, "zero-point_change_eV": -0.04, "rates": {"100 °C": {"prefactor_THz": 7.3, "log10_of_the_rate_per_second": {"r²SCAN": -4.4, "HSE06": -5.0, "DD-PBE0": -5.1, "HISS": -5.9, "HSE06, relaxed": -5.1}, "range_in_decades": 1.5, "H's_rate_over_D's": 1.5}, "250 °C": {"prefactor_THz": 5.8, "log10_of_the_rate_per_second": {"r²SCAN": 0.4, "HSE06": 0.0, "DD-PBE0": 0.0, "HISS": -0.6, "HSE06, relaxed": -0.1}, "range_in_decades": 1.0, "H's_rate_over_D's": 1.3}, "400 °C": {"prefactor_THz": 5.2, "log10_of_the_rate_per_second": {"r²SCAN": 3.1, "HSE06": 2.8, "DD-PBE0": 2.8, "HISS": 2.3, "HSE06, relaxed": 2.7}, "range_in_decades": 0.8, "H's_rate_over_D's": 1.2}}}]}], "note_on_the_runs": "A run of rough relaxations has up to four, with the time of all and the steps of the longest.", "run_times": ["rough r²SCAN relaxations of a search, in our DFT code, 18 runs (174 atoms): 357 to 607 s each on 8 vCPUs (AMD EPYC).", "rough r²SCAN bands, with their saddles and descents, in our DFT code, 22 runs (174 atoms): 153 to 1,839 s each on 8 vCPUs (AMD EPYC).", "r²SCAN saddle search and single point, in our DFT code, 4 runs (174 atoms): 295 to 304 s each on 8 vCPUs (AMD EPYC).", "single points in HSE06, DD-PBE0, HISS, with the search for lower states, in our DFT code, 6 runs (174 atoms): 41 to 57 s each on one H200.", "HSE06 saddle search and single point, in our DFT code, 3 runs (174 atoms): 32 to 38 s each on one H200.", "r²SCAN relaxation and single point, in our DFT code, 3 runs (174 atoms): 213 to 267 s each on 8 vCPUs (AMD EPYC).", "HSE06 relaxation and single point, in our DFT code, 3 runs (174 atoms): 22 to 28 s each on one H200.", "the whole cell's rough r²SCAN force constants, by finite differences, in our DFT code, 4 runs (174 atoms): 210 to 231 s each on one H200."]}